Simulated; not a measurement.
{"formula": "Fr2KZnF6", "space_group": "Fm-3m", "property": "Bader charges", "method": {"name": "r²SCAN, with Bader's analysis of the density", "program": "our DFT code", "known_error": "In our tests on over 100 crystals, our DFT code's and VASP's mean charges of an element differed by 0.01 e in the median, and by about 0.3 e at most, in perchlorates, where our DFT code's match a calculation with all the electrons."}, "notes": ["A Bader charge is not an oxidation state: in a salt it's usually smaller, and in an alloy it also counts how the atoms share the space.", "Our own script averages the atoms' charges, and gives any maximum of the density on a bond between two like atoms of a non-metal or metalloid to those atoms.", "Electrons between the atoms, as in an electride, count as an atom's unless the density has a maximum there.", "The values leave out spin–orbit coupling.", "The remaining notes are on the crystal's structure and ground state.", "Nearly all the compounds of Fr from which the hull is built are copies of like elements' compounds, so a missing competing phase is likelier than usual.", "Without a U, r²SCAN can turn an insulating oxide or halide with moments into a metal.", "r²SCAN can give a metal moments that are too large, or that the real one lacks, and can choose the wrong order."], "caution": "The crystal's structure or ground state is in some doubt; see the notes after the results.", "values": {"mean_charges_e": {"Fr": 0.94, "K": 0.89, "Zn": 1.7, "F": -0.74}, "mean_basin_volumes_Å3": {"Fr": 36.6, "K": 18.2, "Zn": 7.4, "F": 15.0}}, "structure": {"cell": {"a": 9.11}, "sites": [["Fr", "8c", 0.25, 0.25, 0.25], ["K", "4a", 0, 0, 0], ["Zn", "4b", 0.5, 0.5, 0.5], ["F", "24e", 0.2855, 0, 0]], "relaxed_in": "r²SCAN", "starting_structure": "a guess, made by putting other elements into another crystal's structure, with its cell estimated from like compounds, by learned potentials and a fit to DFT's volumes"}, "ground_state": {"method": "r²SCAN", "program": "our DFT code", "energy_above_hull_meV_per_atom": 0, "magnetic_order": "ferromagnetic", "kind_of_order_is_decided_in_this_method": false}, "notes_on_the_results": {"notes": ["The remaining notes are on the crystal's structure and ground state.", "The magnetic order is undecided, since the lowest states are too close to rank with confidence.", "The Zn ions lie on a symmetry axis and, by a rough count from the net moment, may have their d level partly filled. Uniform strains that split it led to no clearly lower state, but no run started from a Jahn–Teller distortion that alternates from ion to ion. So r²SCAN could have missed a gap that needs such a distortion, or an order of the orbitals or charges."]}, "run_times": {"this_property": ["Our DFT code, r²SCAN single point with Bader charges (10 atoms, 8×8×8 k-mesh, spin-polarised): 25 s on 4 vCPUs (AMD EPYC)."]}}